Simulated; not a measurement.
{"series": "Diffusion of Co along grain boundaries of Ir (fcc)", "what_changes": "the boundary", "about": "These values are gathered from the members' own records, and the series may have further members that aren't given here. A pair of members is compared in the methods that have both. The methods disagree on it if two put it in opposite orders, each by more than any stated margin, and it's otherwise too close to tell if one is within that margin. Signs are counted likewise. A percentage is null where the mean size is within the margin. Agreement between methods doesn't show that they're right.", "quantities": [{"quantity": "activation energy in the easiest direction, in eV", "methods_and_checks": ["r²SCAN forms and saddles in the DFT code, from a learned potential's search, with the other methods as single points on those structures, scaled to their own lattices. They're at 0 K, with one defect in a small periodic cell. Each activation energy counts from the lowest state in its own cell, so a boundary that binds the mover can have a higher one than the crystal and still carry more. H, B, C, N and O were made to travel only as interstitials. This sort missed its lab check, of activation energies in metals. Differences between guests in one metal were off by 0.41 eV, or 148% of their measured size. Differences between metals' self-diffusion were off by 0.50 eV, or 54% of their measured size. Most guests' measurements are of the triple product, which includes segregation, and were compared with the route's top over the guest in the perfect crystal. The median of three of our higher-energy boundaries stood for a polycrystal. Each was taken in its easiest direction, though a real polycrystal needs the harder ones too."], "members": [{"member": "Σ3 (111)[1-10] symmetric tilt boundary", "r²SCAN": 3.57, "PBEsol": 3.9, "RPBE": 3.35}, {"member": "Σ11 (113)[1-10] symmetric tilt boundary", "r²SCAN": 2.76, "PBEsol": 3.08, "RPBE": 2.58}, {"member": "Σ3 (112)[1-10] symmetric tilt boundary", "r²SCAN": 3.17, "PBEsol": 3.38, "RPBE": 2.88}, {"member": "Σ9 (221)[1-10] symmetric tilt boundary", "r²SCAN": 2.49, "PBEsol": 2.48, "RPBE": 2.31}, {"member": "Σ5 (001) twist boundary", "r²SCAN": 2.45, "PBEsol": 2.58, "RPBE": 2.25}, {"member": "Σ7 (321)[-111] symmetric tilt boundary", "r²SCAN": 2.53, "PBEsol": 2.67, "RPBE": 2.27}, {"member": "Σ9 (114)[1-10] symmetric tilt boundary", "r²SCAN": 2.51, "PBEsol": 2.75, "RPBE": 2.34}, {"member": "Σ5 (210)[001] symmetric tilt boundary", "r²SCAN": 2.52, "PBEsol": 2.48, "RPBE": 2.25}, {"member": "Σ5 (310)[001] symmetric tilt boundary", "r²SCAN": 2.06, "PBEsol": 2.02, "RPBE": 1.85}], "agreement": {"margin": 0.05, "PBEsol against r²SCAN": {"on_each_member's_sign": {"agree": 9, "disagree": 0}, "on_each_pair's_order": {"agree": 28, "disagree": 1, "too_close_to_tell": 7}, "mean_difference": 0.142, "mean_absolute_difference_as_percent_of_the_mean_size": 6.1, "mean_absolute_difference_in_changes_between_members_as_percent_of_their_mean_size": 35.8}, "RPBE against r²SCAN": {"on_each_member's_sign": {"agree": 9, "disagree": 0}, "on_each_pair's_order": {"agree": 27, "disagree": 0, "too_close_to_tell": 9}, "mean_difference": -0.22, "mean_absolute_difference_as_percent_of_the_mean_size": 8.2, "mean_absolute_difference_in_changes_between_members_as_percent_of_their_mean_size": 10.6}}}, {"quantity": "segregation energy of the lowest state, in eV (negative where it's bound)", "methods_and_checks": ["r²SCAN forms and saddles in the DFT code, from a learned potential's search, with the other methods as single points on those structures, scaled to their own lattices. They're at 0 K, with one defect in a small periodic cell. Each activation energy counts from the lowest state in its own cell, so a boundary that binds the mover can have a higher one than the crystal and still carry more. H, B, C, N and O were made to travel only as interstitials. This sort missed its lab check, of activation energies in metals. Differences between guests in one metal were off by 0.41 eV, or 148% of their measured size. Differences between metals' self-diffusion were off by 0.50 eV, or 54% of their measured size. Most guests' measurements are of the triple product, which includes segregation, and were compared with the route's top over the guest in the perfect crystal. The median of three of our higher-energy boundaries stood for a polycrystal. Each was taken in its easiest direction, though a real polycrystal needs the harder ones too."], "members": [{"member": "Σ3 (111)[1-10] symmetric tilt boundary", "r²SCAN": -0.11, "PBEsol": -0.14, "RPBE": -0.13}, {"member": "Σ11 (113)[1-10] symmetric tilt boundary", "r²SCAN": -0.12, "PBEsol": -0.11, "RPBE": -0.1}, {"member": "Σ3 (112)[1-10] symmetric tilt boundary", "r²SCAN": -0.1, "PBEsol": -0.11, "RPBE": -0.1}, {"member": "Σ9 (221)[1-10] symmetric tilt boundary", "r²SCAN": -0.11, "PBEsol": -0.14, "RPBE": -0.11}, {"member": "Σ5 (001) twist boundary", "r²SCAN": -0.15, "PBEsol": -0.22, "RPBE": -0.18}, {"member": "Σ7 (321)[-111] symmetric tilt boundary", "r²SCAN": -0.06, "PBEsol": -0.2, "RPBE": -0.08}, {"member": "Σ9 (114)[1-10] symmetric tilt boundary", "r²SCAN": -0.22, "PBEsol": -0.35, "RPBE": -0.26}, {"member": "Σ5 (210)[001] symmetric tilt boundary", "r²SCAN": -0.21, "PBEsol": -0.21, "RPBE": -0.16}, {"member": "Σ5 (310)[001] symmetric tilt boundary", "r²SCAN": -0.12, "PBEsol": -0.17, "RPBE": -0.14}], "agreement": {"margin": 0.05, "PBEsol against r²SCAN": {"on_each_member's_sign": {"agree": 9, "disagree": 0}, "on_each_pair's_order": {"agree": 11, "disagree": 1, "too_close_to_tell": 24}, "mean_difference": -0.05, "mean_absolute_difference_as_percent_of_the_mean_size": 39.2, "mean_absolute_difference_in_changes_between_members_as_percent_of_their_mean_size": 106.6}, "RPBE against r²SCAN": {"on_each_member's_sign": {"agree": 9, "disagree": 0}, "on_each_pair's_order": {"agree": 12, "disagree": 0, "too_close_to_tell": 24}, "mean_difference": -0.00667, "mean_absolute_difference_as_percent_of_the_mean_size": 16.7, "mean_absolute_difference_in_changes_between_members_as_percent_of_their_mean_size": 53.8}}}, {"quantity": "activation energy in the easiest direction less the perfect crystal's, in eV", "methods_and_checks": ["r²SCAN forms and saddles in the DFT code, from a learned potential's search, with the other methods as single points on those structures, scaled to their own lattices. They're at 0 K, with one defect in a small periodic cell. Each activation energy counts from the lowest state in its own cell, so a boundary that binds the mover can have a higher one than the crystal and still carry more. H, B, C, N and O were made to travel only as interstitials. This sort missed its lab check, of activation energies in metals. Differences between guests in one metal were off by 0.41 eV, or 148% of their measured size. Differences between metals' self-diffusion were off by 0.50 eV, or 54% of their measured size. Most guests' measurements are of the triple product, which includes segregation, and were compared with the route's top over the guest in the perfect crystal. The median of three of our higher-energy boundaries stood for a polycrystal. Each was taken in its easiest direction, though a real polycrystal needs the harder ones too."], "members": [{"member": "Σ3 (111)[1-10] symmetric tilt boundary", "r²SCAN": -0.5, "PBEsol": -0.46, "RPBE": -0.46}, {"member": "Σ11 (113)[1-10] symmetric tilt boundary", "r²SCAN": -1.31, "PBEsol": -1.28, "RPBE": -1.23}, {"member": "Σ3 (112)[1-10] symmetric tilt boundary", "r²SCAN": -0.9, "PBEsol": -0.98, "RPBE": -0.93}, {"member": "Σ9 (221)[1-10] symmetric tilt boundary", "r²SCAN": -1.58, "PBEsol": -1.88, "RPBE": -1.5}, {"member": "Σ5 (001) twist boundary", "r²SCAN": -1.62, "PBEsol": -1.78, "RPBE": -1.57}, {"member": "Σ7 (321)[-111] symmetric tilt boundary", "r²SCAN": -1.54, "PBEsol": -1.69, "RPBE": -1.54}, {"member": "Σ9 (114)[1-10] symmetric tilt boundary", "r²SCAN": -1.56, "PBEsol": -1.61, "RPBE": -1.47}, {"member": "Σ5 (210)[001] symmetric tilt boundary", "r²SCAN": -1.55, "PBEsol": -1.88, "RPBE": -1.56}, {"member": "Σ5 (310)[001] symmetric tilt boundary", "r²SCAN": -2.01, "PBEsol": -2.34, "RPBE": -1.96}], "agreement": {"margin": 0.05, "PBEsol against r²SCAN": {"on_each_member's_sign": {"agree": 9, "disagree": 0}, "on_each_pair's_order": {"agree": 28, "disagree": 1, "too_close_to_tell": 7}, "mean_difference": -0.148, "mean_absolute_difference_as_percent_of_the_mean_size": 11.7, "mean_absolute_difference_in_changes_between_members_as_percent_of_their_mean_size": 35.8}, "RPBE against r²SCAN": {"on_each_member's_sign": {"agree": 9, "disagree": 0}, "on_each_pair's_order": {"agree": 27, "disagree": 0, "too_close_to_tell": 9}, "mean_difference": 0.0389, "mean_absolute_difference_as_percent_of_the_mean_size": 3.4, "mean_absolute_difference_in_changes_between_members_as_percent_of_their_mean_size": 10.5}}}, {"quantity": "activation energy of that mover's dilute flux in the easiest direction less the perfect crystal's, in eV (with the segregation energy counted)", "methods_and_checks": ["r²SCAN forms and saddles in the DFT code, from a learned potential's search, with the other methods as single points on those structures, scaled to their own lattices. They're at 0 K, with one defect in a small periodic cell. Each activation energy counts from the lowest state in its own cell, so a boundary that binds the mover can have a higher one than the crystal and still carry more. H, B, C, N and O were made to travel only as interstitials. This sort missed its lab check, of activation energies in metals. Differences between guests in one metal were off by 0.41 eV, or 148% of their measured size. Differences between metals' self-diffusion were off by 0.50 eV, or 54% of their measured size. Most guests' measurements are of the triple product, which includes segregation, and were compared with the route's top over the guest in the perfect crystal. The median of three of our higher-energy boundaries stood for a polycrystal. Each was taken in its easiest direction, though a real polycrystal needs the harder ones too."], "members": [{"member": "Σ3 (111)[1-10] symmetric tilt boundary", "r²SCAN": -0.61, "PBEsol": -0.6, "RPBE": -0.59}, {"member": "Σ11 (113)[1-10] symmetric tilt boundary", "r²SCAN": -1.43, "PBEsol": -1.39, "RPBE": -1.33}, {"member": "Σ3 (112)[1-10] symmetric tilt boundary", "r²SCAN": -0.99, "PBEsol": -1.09, "RPBE": -1.03}, {"member": "Σ9 (221)[1-10] symmetric tilt boundary", "r²SCAN": -1.69, "PBEsol": -2.02, "RPBE": -1.61}, {"member": "Σ5 (001) twist boundary", "r²SCAN": -1.77, "PBEsol": -2.0, "RPBE": -1.74}, {"member": "Σ7 (321)[-111] symmetric tilt boundary", "r²SCAN": -1.59, "PBEsol": -1.89, "RPBE": -1.62}, {"member": "Σ9 (114)[1-10] symmetric tilt boundary", "r²SCAN": -1.78, "PBEsol": -1.96, "RPBE": -1.72}, {"member": "Σ5 (210)[001] symmetric tilt boundary", "r²SCAN": -1.76, "PBEsol": -2.09, "RPBE": -1.72}, {"member": "Σ5 (310)[001] symmetric tilt boundary", "r²SCAN": -2.12, "PBEsol": -2.5, "RPBE": -2.09}], "agreement": {"margin": 0.05, "PBEsol against r²SCAN": {"on_each_member's_sign": {"agree": 9, "disagree": 0}, "on_each_pair's_order": {"agree": 31, "disagree": 1, "too_close_to_tell": 4}, "mean_difference": -0.2, "mean_absolute_difference_as_percent_of_the_mean_size": 13.8, "mean_absolute_difference_in_changes_between_members_as_percent_of_their_mean_size": 35.4}, "RPBE against r²SCAN": {"on_each_member's_sign": {"agree": 9, "disagree": 0}, "on_each_pair's_order": {"agree": 32, "disagree": 0, "too_close_to_tell": 4}, "mean_difference": 0.0322, "mean_absolute_difference_as_percent_of_the_mean_size": 3.1, "mean_absolute_difference_in_changes_between_members_as_percent_of_their_mean_size": 10.6}}}]}